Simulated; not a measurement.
{"formula": "MnCo4Ga3", "space_group": "R-3m", "property": "magnetocrystalline anisotropy and orbital moments", "method": {"name": "r²SCAN with spin–orbit coupling, in the projected form, by second variation, summed by tetrahedra", "program": "dft", "known_error": "On 20 ferromagnetic metals in our tests, given their measured structures and orders, it had the measured easy direction for 16 and the anisotropy constant within a factor of two for 10, but another order can reverse its sign. r²SCAN has no unique form for spins that can tilt. On 60 random magnets with small cells, in the DFT code but with smearing, older PAW data and coarser k-meshes, the spin–orbit part in its multicollinear form, which we trust less, differed from the projected form's by a median of 21%, and had the other sign for 6. In the projected form, second variation came within 10% of self-consistent runs for 56 of the 58 of those that had both."}, "notes": ["The anisotropy is for 0 K, and includes the dipolar energy. We haven't tested the orbital moments against measurements.", "The remaining notes are on the crystal's structure and ground state.", "r²SCAN can give a metal moments that are too large, or that the real one lacks, and can choose the wrong order."], "values": {"anisotropy_constant_MJ_per_m3": 0.14, "anisotropy_energy_meV_per_magnetic_atom": 0.016, "easy_axis": "c", "direction_is_clear_of_the_k_point_error": true, "orbital_moments_μB": {"spins along c": {"Mn": 0.013, "Co1": 0.046, "Co2": 0.025}, "spins along a": {"Mn": 0.017, "Co1": 0.041, "Co2": 0.024}}}, "structure": {"cell": {"a": 4.051, "c": 19.818}, "sites": [["Mn", "3a", 0, 0, 0], ["Co", "6c", 0, 0, 0.1273], ["Co", "6c", 0, 0, 0.3771], ["Ga", "3b", 0, 0, 0.5], ["Ga", "6c", 0, 0, 0.2548]], "relaxed_in": "r²SCAN", "starting_structure": "a guess, made by putting other elements into another crystal's structure, and relaxing or resizing it with learned potentials"}, "ground_state": {"method": "r²SCAN", "program": "dft", "energy_above_hull_meV_per_atom": 0, "magnetic_order": "antiferromagnetic"}, "notes_on_the_results": {"notes": ["In the calculated order, spins are parallel out to 2.52 Å, and opposed in all of the Co1–Co1 pairs at 2.81 Å and in none of the Co1–Co2 pairs at 2.87 Å. An element's sites are numbered as they come in the structure. The real crystal's pattern can be another.", "Spin–orbit coupling is added to the collinear state by second variation. In r²SCAN the spin moments within atomic spheres are Mn ±3.34, Co1 ±0.97, Co2 ±1.01, Ga2 ±0.04 μB. The magnetic atoms are taken to be those of Mn, Co1 and Co2.", "The easy axis is c. Spins at right angles to it, along a, cost 0.0159 meV per magnetic atom more, so K = 0.136 MJ/m³, to within about 0.020 from the k-points and how they are summed.", "In meV per magnetic atom, the energy along a less that along c is made of +0.051 from spin–orbit coupling in second variation with smearing, +0.002 from removing the smearing and −0.037 from the dipolar fields between the atoms (without a sample's shape). Half the change in each element's spin–orbit energy is Mn +0.008, Co +0.038, Ga +0.004. That splits what two elements cause together equally between them, and would add up to the first part if second order were exact.", "Orbital moments are means over a site's atoms, projected on orthogonalised (Löwdin) atomic orbitals, in second variation, and positive where parallel to the atom's spin.", "The dipolar part is summed over the spin density of the run without spin–orbit coupling. It leaves out each atom's field on itself, taking an atom to be all the points that lie nearest to it.", "In its projected form, r²SCAN sees the spin density only along the direction that is being tested, so a tilt of the spins away from that direction has no exchange field.", "The finest k-mesh has 2,048 points. The directions' energies are summed on it by tetrahedra, which have no smearing but converge more slowly with the k-mesh. The density, the spin and orbital moments and the elements' shares have a Gaussian smearing of 0.1 eV. The PAW data and the cutoff, of 561 eV, are the defaults of the DFT code."]}, "run_times": {"this_property": ["r²SCAN single point (16 atoms, 256 k-points, spin-polarised): 77 s on 4 vCPUs (Intel Xeon).", "NumPy and SciPy, dipolar sum over the spin density: 19 s on 4 vCPUs (Intel Xeon).", "r²SCAN single point with force-theorem magnetic anisotropy, continued from the converged state, 2 runs (16 atoms, 256 k-points, spin-polarised): 3.5 min and 14 min (2,048-point k-mesh for the non-self-consistent bands) on 4 vCPUs (Intel Xeon).", "Together these used 78 vCPU-minutes."]}}